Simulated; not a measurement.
{"material": "Ia-3d Y₃Al₅O₁₂(110) on Cmme Pb₂OClF(001)", "family": "junctions of semiconductors and insulators", "design": {"substrate": "Pb2OClF", "film": "Y3Al5O12", "fit": 1}, "method": "One abrupt interface between two stoichiometric slabs in vacuum, at 0 K, with the film strained to the substrate. Indices are on the axes of each space group's standard setting. Each crystal was relaxed beforehand in r²SCAN+rVV10 in VASP. The learned potential PET-MAD ranked its faces and endings, and with D3 chose the arrangement, and but for magnetic metals and some other magnets set the film's thinning and inner displacements and each slab's far face, which DFT holds as they are. r²SCAN+rVV10 in our DFT code (PAW, 480 eV, dipole correction) relaxed up to 6 Å on each side of the interface, and the same atoms of each slab alone, for up to three pairs of endings. The values are those of the pair with the highest work of separation less the cost of its two cuts, which is the potential's less what the bare slabs gain in DFT. That pair's bare film is then compared, by its shape, with a table, made once beforehand, of the substrates that this library's calculations relaxed for the same cut of its face. Here the most like of them lies clearly above the lowest in a cell that tiles this one, of those with no more paired anions. So the film is also started from that lowest slab, strained to fit, and relaxed and run in the same way as the search's. It ends 0.21 J/m² lower, so the work of separation, the film's bare levels and the dipole are that film's. The field that carries the film's band edges to the interface in the joined cell is still fitted with the search's own film. Band edges are those of the unstrained bulk crystals in HSE06, plus any spin–orbit shift, lined up by the atoms' potentials in each slab's middle, and followed to the interface along any field there. The spin–orbit shifts of Pb₂OClF are HSE06's own, on that build. They're how far the whole zone's edges move, against the mean potential, when the coupling is turned on. The spin–orbit shifts of Y₃Al₅O₁₂ are from r²SCAN in VASP.", "check_against_measurements": {"summary": "The valence offsets were compared with published measurements on 103 pairs, whatever face was measured, and the conduction offsets on 40, many of them derived from measured gaps. They were 0.91 and 0.93 eV off (root mean square). Half of the valence offsets were within 0.38 eV, but 19 missed by over 1 eV, and the worst by 3.9 eV. Sorted afterwards, those with a face that is said to be made neutral by a partly filled plane, or with a warning of a field, did no better than predicting no change, and those with a gap of over 6 eV were about 1.2 eV off. The work and the dipole are unchecked. About a fifth of the library was added after this comparison: most of its magnets, ordered alloys and semimetals, every crystal of over 24 atoms, and those with Pr, Nd or a noble gas.", "properties": {"valence offset": {"bar": "missed, with a mean error in a change of 0.92 eV, against a bar of 0.35 and 1.76 for predicting no change", "least_change_taken_as_resolved": "0.95 eV"}, "conduction offset": {"bar": "missed, with a mean error in a change of 0.70 eV, against a bar of 0.35 and 1.42 for predicting no change", "least_change_taken_as_resolved": "0.95 eV"}}}, "known_limit": "Our DFT code often warns that a k-mesh, which is shifted off Γ, lacks the crystal's symmetry. For 107 bulk crystals with that warning, the HSE06 gaps were within 0.1 eV of VASP's. Its effect on the slabs is untested.", "warnings": ["Only those faces of Y₃Al₅O₁₂ that have small cells were tried, so it may have one of lower energy.", "Nothing tests how far the two crystals would react in time, or whether this interface could be grown. Other faces, endings or oxygen contents can give very different values."], "caution": "Some of these results are doubtful; see the notes after them.", "substrate": {"formula": "Pb2OClF", "space_group": "Cmme", "lattice_lengths_A": [5.727, 12.467, 5.735], "face": "(001)", "cells_in_the_ending": 1, "outer_planes_before_relaxing": "F, Pb₂Cl at 1.6 Å, O₂ at 2.9 Å (the cut goes through a plane of F₂, and leaves it partly filled, with F)", "on_the_relaxed_bare_face": "each element's outermost atom lies at a depth of 0.0 Å for F, 1.4 Å for Pb, 1.5 Å for Cl and 2.6 Å for O", "hse06_gap_eV": 3.29, "r2scan_rvv10_gap_without_spin_orbit_coupling_eV": 2.87, "spin_orbit_coupling_included": true, "bare_ionisation_energy_eV": 7.16, "bare_electron_affinity_eV": 3.88}, "film": {"formula": "Y3Al5O12", "space_group": "Ia-3d", "lattice_lengths_A": [11.98, 11.98, 11.98], "face": "(110)", "cells_in_the_ending": 1, "outer_planes_before_relaxing": "O, YAl at 0.4 Å, O₃ at 1.0 Å, Y₂Al₂O₄ at 1.6 Å (the cut goes through a plane of O₄, and leaves it partly filled, with O)", "on_the_relaxed_bare_face": "each element's outermost atom lies at a depth of 0.0 Å for O, 0.6 Å for Y and 0.6 Å for Al", "note": "The lattice lengths are the unstrained crystal's, and the bare levels the strained film's.", "hse06_gap_eV": 6.25, "r2scan_rvv10_gap_without_spin_orbit_coupling_eV": 5.06, "spin_orbit_coupling_included": true, "bare_ionisation_energy_eV": 7.56, "bare_electron_affinity_eV": 1.31}, "fit": "1 cell of Y₃Al₅O₁₂(110) on 3 of Pb₂OClF(001), with [1-1-1] along [310], in 107.1 Å² and 320 atoms; the film is strained by +4.1% and +1.4% in the plane and −1.6% along its normal", "values": {"valence_offset_eV": 0.01, "conduction_offset_eV": 2.97, "work_of_separation_J_per_m2": 1.22, "shortest_distance_across_A": 1.74, "interface_dipole_eV": 0.4, "alignment": "between types I and II, as the two valence edges are nearly level"}, "standard_errors": {}, "definitions": {"valence_offset_eV": "The film's valence edge less the substrate's.", "conduction_offset_eV": "The film's conduction edge less the substrate's.", "work_of_separation_J_per_m2": "The energy to part the interface into two relaxed slabs, with the film still strained.", "shortest_distance_across_A": "The shortest distance between an atom of the substrate and one of the film.", "interface_dipole_eV": "How far joining raises the film's levels against the substrate's, from where a common vacuum level puts them."}, "search": ["the learned potential PET-MAD, with D3's dispersion, relaxed 32 placings, and has a work of separation of 1.47 J/m² for this one, against its own bare slabs", "Pb₂OClF ends, before relaxing and in one cell of its face, in F, Pb₂Cl at 1.6 Å, O₂ at 2.9 Å (the cut goes through a plane of F₂, and leaves it partly filled, with F)", "Y₃Al₅O₁₂ ends, before relaxing and in one cell of its face, in O, YAl at 0.4 Å, O₃ at 1.0 Å, Y₂Al₂O₄ at 1.6 Å (the cut goes through a plane of O₄, and leaves it partly filled, with O)"], "other_endings": [], "bonding": "shortest distance across 1.74 Å (Al–F, the film's atom first); contacts within 1.17 times their covalent radii and 0.7 Å of both atoms' shortest: Al–F 1.9 per nm² at 1.74–1.76 Å, O–Pb 1.9 per nm² at 2.10–2.22 Å, Y–F 1.9 per nm² at 2.33–2.49 Å, Al–Cl 0.9 per nm² at 2.34 Å, Y–Cl 0.9 per nm² at 2.86 Å", "structure": {"cell_A": [[8.59, 6.234, 0.0], [-8.59, 6.234, 0.0], [0.0, 0.0, 57.6]], "symbols": "F Cl Pb Pb O O Pb Pb Cl F F Cl Pb Pb O O Pb Pb Cl F F Cl Pb Pb O O Pb Pb Cl F F Cl Pb Pb O O Pb Pb Cl F F Cl Pb Pb O O Pb Pb Cl F F Cl Pb Pb O O Pb Pb Cl F F Cl Pb Pb O O Pb Pb Cl F F Cl Pb Pb O O Pb Pb Cl F F Cl Pb Pb O O Pb Pb Cl F F Cl Pb Pb O O Pb Pb Cl F F Cl Pb Pb O O Pb Pb Cl F F Cl Pb Pb O O Pb Pb Cl F O Y Al O O O Y Y Al Al O O O O O O O O Al Al Al Al O O O O O O O O Y Y Al Al O O O O Y Y Al Al O O O O Y Y Al Al O O O O O O O O Al Al Al Al O O O O O O O O Y Y Al Al O O O O Y Y Al Al O O O O Y Y Al Al O O O O O O O O Al Al Al Al O O O O O O O O Y Y Al Al O O O O Y Y Al Al O O O O Y Y Al Al O O O O O O O O Al Al Al Al O O O O O O O O Y Y Al Al O O O O Y Y Al Al O O O O Y Y Al Al O O O O O O O O Al Al Al Al O O O O O O O O Y Y Al Al O O O Y Al O", "substrate_atoms": 120, "positions_from_the_learned_potential_A": [[-1.4, 6.22, 6.53], [2.86, 9.35, 8.05], [-0.12, 7.52, 7.92], [0.13, 11.18, 7.93], [-1.43, 6.24, 9.28], [1.43, 6.23, 9.12], [-5.68, 4.93, 10.49], [2.81, 7.54, 10.49], [0.01, 9.36, 10.47], [-1.43, 6.23, 12.11], [1.43, 6.23, 12.11], [2.86, 9.35, 13.7], [0.0, 7.54, 13.71], [-0.0, 11.16, 13.71], [-1.43, 6.23, 14.98], [1.43, 6.23, 14.98], [-5.73, 4.93, 16.25], [2.86, 7.54, 16.25], [0.0, 9.35, 16.26], [-1.43, 6.23, 17.85], [1.43, 6.23, 17.85], [2.86, 9.35, 19.44], [0.0, 7.54, 19.44], [-0.0, 11.16, 19.44], [-1.43, 6.23, 20.71], [1.43, 6.23, 20.71], [-5.73, 4.93, 21.99], [2.86, 7.54, 21.99], [0.0, 9.35, 21.99], [-1.43, 6.23, 23.58], [1.43, 6.23, 23.58], [2.85, 9.37, 24.98], [-0.06, 7.59, 25.01], [0.05, 11.3, 25.27], [-1.42, 6.42, 26.46], [1.43, 6.5, 26.44], [-4.68, 4.63, 29.59], [2.86, 7.98, 27.45], [-0.08, 10.91, 29.12], [2.95, 6.11, 28.84], [-7.13, 6.22, 6.53], [-2.86, 9.35, 8.05], [-5.85, 7.52, 7.92], [2.99, 4.95, 7.93], [-7.16, 6.24, 9.28], [-4.3, 6.23, 9.12], [5.78, 4.93, 10.49], [-2.91, 7.54, 10.49], [2.87, 3.13, 10.47], [-7.16, 6.23, 12.11], [-4.29, 6.23, 12.11], [-2.86, 9.35, 13.7], [-5.73, 7.54, 13.71], [2.86, 4.93, 13.71], [-7.16, 6.23, 14.98], [-4.29, 6.23, 14.98], [5.73, 4.93, 16.25], [-2.86, 7.54, 16.25], [2.86, 3.12, 16.26], [-7.16, 6.23, 17.85], [-4.29, 6.23, 17.85], [-2.86, 9.35, 19.44], [-5.73, 7.54, 19.44], [2.86, 4.93, 19.44], [-7.16, 6.23, 20.71], [-4.29, 6.23, 20.71], [5.73, 4.93, 21.99], [-2.86, 7.54, 21.99], [2.86, 3.12, 21.99], [-7.16, 6.23, 23.58], [-4.29, 6.23, 23.58], [-2.82, 9.52, 25.37], [-5.78, 7.58, 25.23], [2.89, 5.11, 25.21], [-7.33, 6.48, 26.39], [-4.23, 6.47, 26.45], [5.49, 5.16, 27.96], [-2.91, 7.73, 27.58], [2.89, 3.02, 27.71], [-4.41, 7.16, 29.79], [4.33, 6.22, 6.53], [0.0, 3.12, 8.05], [5.61, 7.52, 7.92], [-2.74, 4.95, 7.93], [4.3, 6.24, 9.28], [7.16, 6.23, 9.12], [0.05, 4.93, 10.49], [-0.05, 1.3, 10.49], [-2.86, 3.13, 10.47], [4.29, 6.23, 12.11], [7.16, 6.23, 12.11], [0.0, 3.12, 13.7], [5.73, 7.54, 13.71], [-2.86, 4.93, 13.71], [4.29, 6.23, 14.98], [7.16, 6.23, 14.98], [-0.0, 4.93, 16.25], [0.0, 1.3, 16.25], [-2.86, 3.12, 16.26], [4.29, 6.23, 17.85], [7.16, 6.23, 17.85], [0.0, 3.12, 19.44], [5.73, 7.54, 19.44], [-2.86, 4.93, 19.44], [4.29, 6.23, 20.71], [7.16, 6.23, 20.71], [-0.0, 4.93, 21.99], [0.0, 1.3, 21.99], [-2.86, 3.12, 21.99], [4.29, 6.23, 23.58], [7.16, 6.23, 23.58], [0.08, 3.41, 25.45], [5.83, 7.62, 25.2], [-2.98, 5.04, 25.28], [4.27, 6.52, 26.49], [7.08, 6.28, 26.62], [0.07, 5.17, 27.73], [-0.05, 1.17, 27.9], [-2.63, 3.12, 27.66], [5.86, 6.77, 29.61], [5.85, 7.7, 51.07], [-1.43, 5.62, 50.79], [-1.45, 2.17, 50.22], [0.29, 2.16, 50.6], [-4.68, 3.58, 50.39], [1.68, 8.14, 50.44], [3.87, 7.54, 50.28], [1.87, 10.34, 49.95], [-4.84, 7.12, 49.73], [1.46, 3.51, 50.02], [3.13, 4.0, 50.16], [-6.4, 6.57, 49.98], [-0.98, 7.35, 49.76], [-1.95, 3.82, 49.71], [-3.45, 6.11, 49.83], [0.45, 4.97, 49.96], [0.06, 11.58, 49.2], [4.99, 5.84, 49.09], [4.47, 4.13, 48.92], [0.71, 7.48, 49.04], [-3.7, 4.03, 48.93], [0.67, 0.88, 49.03], [1.21, 2.75, 48.42], [-4.37, 8.43, 48.71], [4.68, 8.45, 48.29], [0.74, 9.16, 48.24], [2.2, 6.83, 48.14], [-5.37, 4.51, 48.1], [-2.23, 9.79, 48.11], [-1.18, 1.4, 48.47], [-2.49, 7.35, 48.01], [-0.4, 4.32, 47.85], [5.75, 7.03, 48.05], [-0.53, 10.41, 48.04], [-2.7, 4.77, 47.48], [-0.39, 6.58, 47.45], [-7.22, 6.75, 47.25], [3.87, 4.41, 47.21], [2.72, 8.75, 46.89], [2.66, 2.5, 46.76], [-5.88, 5.65, 46.84], [2.64, 5.66, 46.89], [-4.62, 6.83, 46.44], [1.38, 4.52, 46.4], [-0.51, 10.95, 46.32], [5.88, 6.57, 46.34], [-0.53, 0.92, 45.91], [-2.66, 10.31, 45.88], [-0.51, 7.21, 45.81], [-2.68, 4.07, 45.85], [-1.0, 3.43, 45.82], [-2.18, 7.83, 45.81], [3.13, 6.82, 45.63], [2.26, 10.69, 45.63], [0.71, 8.45, 45.46], [4.69, 9.06, 45.46], [-4.41, 9.05, 44.97], [1.22, 2.22, 44.97], [0.55, 4.08, 44.8], [4.85, 7.2, 44.8], [-3.74, 7.2, 44.8], [0.55, 10.31, 44.8], [-3.07, 5.34, 44.63], [-0.12, 5.94, 44.63], [0.39, 12.17, 44.13], [5.0, 5.33, 44.13], [6.55, 7.57, 43.97], [-1.16, 9.94, 43.97], [2.1, 4.68, 43.83], [-5.3, 6.59, 43.83], [1.63, 7.2, 43.76], [-4.83, 4.08, 43.76], [-6.97, 7.19, 43.77], [3.78, 4.08, 43.77], [1.57, 9.7, 43.3], [3.82, 7.81, 43.31], [-2.89, 7.58, 43.12], [-0.31, 3.7, 43.13], [6.99, 5.64, 42.71], [-1.6, 5.64, 42.71], [-1.6, 8.75, 42.71], [-1.6, 2.53, 42.71], [-0.31, 7.58, 42.3], [-2.88, 3.7, 42.3], [3.82, 3.46, 42.12], [1.57, 1.58, 42.12], [-4.83, 7.2, 41.67], [1.63, 4.07, 41.67], [3.78, 7.19, 41.65], [1.62, 10.32, 41.65], [-5.29, 4.68, 41.6], [2.1, 6.59, 41.6], [-1.16, 1.33, 41.46], [-2.03, 9.94, 41.46], [5.01, 5.94, 41.3], [0.39, 11.56, 41.3], [-0.13, 5.34, 40.8], [-3.07, 5.94, 40.8], [-3.74, 4.08, 40.63], [0.55, 0.96, 40.63], [4.85, 4.08, 40.63], [0.55, 7.19, 40.63], [1.23, 9.05, 40.46], [4.17, 8.45, 40.46], [-3.91, 8.45, 39.96], [0.71, 2.83, 39.96], [-6.33, 6.83, 39.8], [3.14, 4.45, 39.8], [-2.2, 3.47, 39.66], [-1.0, 7.8, 39.66], [5.93, 7.19, 39.58], [-0.53, 10.31, 39.58], [-2.68, 7.2, 39.61], [-0.52, 4.07, 39.61], [5.87, 4.7, 39.13], [8.12, 6.57, 39.13], [1.41, 6.81, 38.96], [-4.61, 4.46, 38.96], [2.7, 2.52, 38.54], [2.7, 8.75, 38.54], [2.7, 5.64, 38.54], [-5.89, 5.63, 38.54], [3.99, 6.81, 38.13], [1.41, 10.69, 38.13], [-0.47, 4.69, 37.95], [-2.72, 6.58, 37.95], [-0.53, 7.19, 37.5], [-2.66, 4.08, 37.5], [-0.52, 0.97, 37.48], [-2.68, 10.31, 37.48], [-1.0, 9.71, 37.43], [6.4, 7.8, 37.43], [-5.46, 6.82, 37.29], [2.26, 4.45, 37.29], [0.71, 2.22, 37.12], [-3.9, 9.06, 37.13], [4.17, 9.05, 36.63], [1.22, 8.46, 36.63], [0.55, 10.31, 36.46], [-3.74, 7.2, 36.46], [4.85, 7.2, 36.46], [0.55, 4.08, 36.46], [5.52, 5.34, 36.29], [-0.12, 12.17, 36.29], [0.41, 5.95, 35.81], [-3.6, 5.33, 35.82], [-2.04, 7.58, 35.65], [-1.16, 3.72, 35.67], [2.09, 10.94, 35.45], [3.31, 6.59, 35.46], [-6.94, 7.17, 35.43], [3.76, 4.1, 35.4], [1.64, 7.2, 35.4], [-4.83, 4.09, 35.44], [1.57, 3.44, 34.99], [-4.78, 7.78, 34.97], [5.7, 7.56, 34.8], [-0.33, 9.96, 34.8], [-1.57, 5.65, 34.39], [6.96, 5.62, 34.41], [-1.64, 2.54, 34.43], [-1.58, 8.77, 34.4], [-0.36, 1.35, 34.06], [-2.87, 9.94, 33.96], [3.86, 9.66, 33.83], [1.58, 7.84, 33.77], [3.76, 7.27, 33.21], [1.69, 10.28, 33.17], [-4.8, 7.16, 33.32], [1.61, 4.06, 33.35], [3.29, 4.66, 33.27], [-6.52, 6.63, 33.19], [-1.14, 7.56, 33.17], [-2.01, 3.74, 33.17], [-3.51, 5.99, 33.01], [0.36, 5.25, 33.0], [-0.13, 11.65, 32.35], [5.6, 5.93, 32.38], [4.91, 4.1, 32.25], [0.57, 7.28, 32.19], [-3.71, 4.03, 32.34], [0.41, 1.03, 32.47], [1.26, 2.72, 32.21], [-4.41, 8.44, 32.17], [4.95, 8.47, 31.71], [0.53, 9.08, 31.7], [2.24, 6.81, 31.51], [-5.36, 4.44, 31.58], [-2.24, 9.64, 31.26], [-0.82, 1.61, 31.25], [-2.48, 7.23, 31.35], [-0.63, 4.19, 31.27], [6.11, 7.26, 31.28], [-0.63, 10.29, 31.28], [-2.79, 4.8, 30.76], [-0.52, 6.49, 30.84], [3.87, 4.43, 30.7], [2.74, 2.64, 30.53], [2.52, 5.53, 30.42], [1.28, 4.32, 30.06]], "relaxed_positions_A": [[-1.4, 6.22, 6.53], [2.86, 9.35, 8.05], [-0.12, 7.52, 7.92], [0.13, 11.18, 7.93], [-1.43, 6.24, 9.28], [1.43, 6.23, 9.12], [-5.68, 4.93, 10.49], [2.81, 7.54, 10.49], [0.01, 9.36, 10.47], [-1.43, 6.23, 12.11], [1.43, 6.23, 12.11], [2.86, 9.35, 13.7], [0.0, 7.54, 13.71], [0.0, 11.16, 13.71], [-1.43, 6.23, 14.98], [1.43, 6.23, 14.98], [-5.73, 4.93, 16.25], [2.86, 7.54, 16.25], [0.0, 9.35, 16.26], [-1.43, 6.23, 17.85], [1.43, 6.23, 17.85], [2.86, 9.35, 19.44], [0.0, 7.54, 19.44], [0.0, 11.16, 19.44], [-1.43, 6.23, 20.71], [1.43, 6.23, 20.71], [-5.73, 4.93, 21.99], [2.86, 7.54, 21.99], [0.0, 9.35, 21.99], [-1.43, 6.23, 23.58], [1.43, 6.23, 23.58], [2.86, 9.37, 24.96], [-0.07, 7.58, 25.02], [0.04, 11.3, 25.27], [-1.43, 6.42, 26.45], [1.42, 6.51, 26.45], [-4.67, 4.63, 29.55], [2.86, 8.0, 27.44], [-0.1, 10.88, 29.05], [2.98, 6.12, 28.81], [-7.13, 6.22, 6.53], [-2.86, 9.35, 8.05], [-5.85, 7.52, 7.92], [2.99, 4.95, 7.93], [-7.16, 6.24, 9.28], [-4.3, 6.23, 9.12], [5.78, 4.93, 10.49], [-2.91, 7.54, 10.49], [2.87, 3.13, 10.47], [-7.16, 6.23, 12.11], [-4.29, 6.23, 12.11], [-2.86, 9.35, 13.7], [-5.73, 7.54, 13.71], [2.86, 4.93, 13.71], [-7.16, 6.23, 14.98], [-4.29, 6.23, 14.98], [5.73, 4.93, 16.25], [-2.86, 7.54, 16.25], [2.86, 3.12, 16.26], [-7.16, 6.23, 17.85], [-4.29, 6.23, 17.85], [-2.86, 9.35, 19.44], [-5.73, 7.54, 19.44], [2.86, 4.93, 19.44], [-7.16, 6.23, 20.71], [-4.29, 6.23, 20.71], [5.73, 4.93, 21.99], [-2.86, 7.54, 21.99], [2.86, 3.12, 21.99], [-7.16, 6.23, 23.58], [-4.29, 6.23, 23.58], [-2.83, 9.52, 25.34], [-5.79, 7.59, 25.23], [2.88, 5.12, 25.22], [-7.33, 6.49, 26.38], [-4.23, 6.48, 26.43], [5.46, 5.17, 27.95], [-2.92, 7.73, 27.56], [2.9, 3.04, 27.68], [-4.43, 7.16, 29.75], [4.33, 6.22, 6.53], [0.0, 3.12, 8.05], [5.61, 7.52, 7.92], [-2.74, 4.95, 7.93], [4.3, 6.24, 9.28], [7.16, 6.23, 9.12], [0.05, 4.93, 10.49], [-0.05, 1.3, 10.49], [-2.86, 3.13, 10.47], [4.29, 6.23, 12.11], [7.16, 6.23, 12.11], [0.0, 3.12, 13.7], [5.73, 7.54, 13.71], [-2.86, 4.93, 13.71], [4.29, 6.23, 14.98], [7.16, 6.23, 14.98], [0.0, 4.93, 16.25], [0.0, 1.3, 16.25], [-2.86, 3.12, 16.26], [4.29, 6.23, 17.85], [7.16, 6.23, 17.85], [0.0, 3.12, 19.44], [5.73, 7.54, 19.44], [-2.86, 4.93, 19.44], [4.29, 6.23, 20.71], [7.16, 6.23, 20.71], [0.0, 4.93, 21.99], [0.0, 1.3, 21.99], [-2.86, 3.12, 21.99], [4.29, 6.23, 23.58], [7.16, 6.23, 23.58], [0.08, 3.42, 25.4], [5.83, 7.64, 25.2], [-2.98, 5.04, 25.29], [4.26, 6.55, 26.47], [7.07, 6.29, 26.6], [0.07, 5.16, 27.75], [-0.05, 1.14, 27.9], [-2.6, 3.1, 27.65], [5.85, 6.79, 29.56], [5.85, 7.71, 51.02], [-1.43, 5.63, 50.74], [-1.46, 2.17, 50.17], [0.28, 2.16, 50.55], [-4.69, 3.59, 50.34], [1.68, 8.14, 50.39], [3.87, 7.55, 50.23], [1.86, 10.35, 49.9], [-4.85, 7.13, 49.69], [1.46, 3.52, 49.97], [3.13, 4.01, 50.11], [-6.4, 6.57, 49.93], [-0.99, 7.36, 49.71], [-1.96, 3.83, 49.66], [-3.46, 6.11, 49.78], [0.44, 4.98, 49.91], [0.05, 11.59, 49.15], [4.99, 5.85, 49.04], [4.46, 4.14, 48.87], [0.7, 7.49, 49.0], [-3.7, 4.03, 48.89], [0.67, 0.89, 48.98], [1.2, 2.75, 48.37], [-4.38, 8.44, 48.67], [4.67, 8.45, 48.24], [0.73, 9.17, 48.2], [2.19, 6.84, 48.09], [-5.38, 4.52, 48.05], [-2.23, 9.79, 48.06], [-1.18, 1.41, 48.42], [-2.49, 7.36, 47.97], [-0.41, 4.33, 47.8], [5.74, 7.04, 48.0], [-0.53, 10.42, 47.99], [-2.7, 4.77, 47.43], [-0.4, 6.59, 47.4], [-7.23, 6.75, 47.2], [3.86, 4.41, 47.16], [2.71, 8.76, 46.84], [2.66, 2.5, 46.71], [-5.89, 5.66, 46.79], [2.64, 5.67, 46.84], [-4.62, 6.83, 46.4], [1.37, 4.53, 46.35], [-0.51, 10.96, 46.27], [5.88, 6.58, 46.29], [-0.54, 0.92, 45.86], [-2.67, 10.32, 45.83], [-0.51, 7.22, 45.77], [-2.68, 4.08, 45.8], [-1.01, 3.43, 45.77], [-2.18, 7.84, 45.76], [3.13, 6.83, 45.58], [2.26, 10.69, 45.58], [0.7, 8.46, 45.42], [4.68, 9.06, 45.42], [-4.42, 9.06, 44.92], [1.22, 2.23, 44.92], [0.54, 4.08, 44.75], [4.84, 7.2, 44.75], [-3.75, 7.2, 44.75], [0.55, 10.32, 44.75], [-3.08, 5.34, 44.58], [-0.13, 5.94, 44.58], [0.39, 12.18, 44.08], [5.0, 5.34, 44.08], [6.55, 7.58, 43.92], [-1.17, 9.95, 43.92], [2.1, 4.69, 43.78], [-5.3, 6.6, 43.78], [1.63, 7.2, 43.71], [-4.83, 4.08, 43.71], [-6.98, 7.2, 43.73], [3.77, 4.09, 43.73], [1.57, 9.7, 43.26], [3.82, 7.82, 43.26], [-2.89, 7.58, 43.08], [-0.31, 3.7, 43.08], [6.99, 5.64, 42.67], [-1.6, 5.64, 42.66], [-1.6, 8.76, 42.67], [-1.6, 2.53, 42.66], [-0.32, 7.58, 42.25], [-2.89, 3.7, 42.25], [3.82, 3.46, 42.08], [1.57, 1.59, 42.08], [-4.83, 7.2, 41.62], [1.63, 4.08, 41.63], [3.77, 7.2, 41.61], [1.61, 10.33, 41.6], [-5.3, 4.69, 41.55], [2.1, 6.6, 41.55], [-1.16, 1.34, 41.41], [-2.04, 9.95, 41.41], [5.0, 5.95, 41.25], [0.38, 11.57, 41.25], [-0.13, 5.34, 40.75], [-3.07, 5.94, 40.75], [-3.75, 4.08, 40.58], [0.55, 0.97, 40.58], [4.84, 4.08, 40.58], [0.55, 7.2, 40.58], [1.22, 9.06, 40.41], [4.17, 8.46, 40.41], [-3.91, 8.45, 39.92], [0.71, 2.83, 39.92], [-6.33, 6.83, 39.75], [3.13, 4.45, 39.75], [-2.2, 3.48, 39.61], [-1.0, 7.8, 39.61], [5.92, 7.2, 39.54], [-0.54, 10.32, 39.54], [-2.68, 7.21, 39.56], [-0.52, 4.08, 39.56], [5.86, 4.71, 39.09], [8.11, 6.58, 39.09], [1.41, 6.82, 38.91], [-4.61, 4.47, 38.91], [2.69, 2.53, 38.5], [2.69, 8.76, 38.5], [2.7, 5.65, 38.5], [-5.9, 5.64, 38.5], [3.98, 6.82, 38.08], [1.4, 10.7, 38.09], [-0.48, 4.7, 37.91], [-2.73, 6.59, 37.91], [-0.54, 7.2, 37.45], [-2.67, 4.09, 37.45], [-0.52, 0.98, 37.44], [-2.68, 10.31, 37.44], [-1.01, 9.71, 37.38], [6.39, 7.81, 37.38], [-5.46, 6.83, 37.24], [2.26, 4.46, 37.24], [0.7, 2.22, 37.08], [-3.91, 9.06, 37.08], [4.17, 9.06, 36.58], [1.22, 8.46, 36.58], [0.54, 10.32, 36.41], [-3.75, 7.2, 36.41], [4.84, 7.2, 36.41], [0.55, 4.09, 36.41], [5.51, 5.34, 36.24], [-0.13, 12.18, 36.24], [0.4, 5.96, 35.75], [-3.6, 5.33, 35.76], [-2.05, 7.59, 35.6], [-1.17, 3.72, 35.61], [2.09, 10.94, 35.4], [3.3, 6.6, 35.4], [-6.94, 7.18, 35.39], [3.75, 4.11, 35.36], [1.63, 7.21, 35.36], [-4.84, 4.09, 35.4], [1.57, 3.45, 34.94], [-4.78, 7.79, 34.92], [5.69, 7.57, 34.75], [-0.33, 9.97, 34.74], [-1.57, 5.66, 34.36], [6.96, 5.63, 34.38], [-1.65, 2.54, 34.38], [-1.59, 8.78, 34.34], [-0.36, 1.36, 34.01], [-2.87, 9.95, 33.9], [3.86, 9.66, 33.77], [1.57, 7.85, 33.72], [3.76, 7.28, 33.16], [1.68, 10.27, 33.13], [-4.81, 7.16, 33.27], [1.61, 4.08, 33.3], [3.29, 4.66, 33.21], [-6.53, 6.64, 33.12], [-1.14, 7.57, 33.11], [-2.01, 3.75, 33.11], [-3.52, 5.99, 32.96], [0.36, 5.26, 32.94], [-0.13, 11.65, 32.28], [5.59, 5.93, 32.32], [4.91, 4.1, 32.2], [0.57, 7.27, 32.14], [-3.71, 4.05, 32.3], [0.41, 1.03, 32.43], [1.25, 2.74, 32.16], [-4.41, 8.45, 32.12], [4.95, 8.49, 31.65], [0.53, 9.07, 31.63], [2.24, 6.81, 31.46], [-5.37, 4.46, 31.53], [-2.24, 9.64, 31.2], [-0.82, 1.61, 31.2], [-2.48, 7.24, 31.3], [-0.64, 4.19, 31.23], [6.11, 7.27, 31.23], [-0.64, 10.28, 31.24], [-2.79, 4.81, 30.71], [-0.53, 6.49, 30.77], [3.88, 4.42, 30.65], [2.74, 2.62, 30.5], [2.52, 5.52, 30.39], [1.29, 4.32, 30.0]], "largest_force_eV_per_A": 0.068}, "notes_on_the_results": {"warnings": ["Pb₂OClF's bare levels, and so the dipole, are those of its partly filled plane, and may be far from a real surface's. So may the line-up, where the crystals hardly bond.", "Y₃Al₅O₁₂'s bare levels, and so the dipole, are those of its partly filled plane, and may be far from a real surface's. So may the line-up, where the crystals hardly bond.", "The joined cell has rearranged, moving an atom of Pb in Pb₂OClF by 2.1 Å, and another search could end elsewhere.", "The crystals have begun to react or mix, and the values include that. These atoms have lost at least half of their shortest bonds to their own crystal, and are bonded to the other: 1 Pb of Pb₂OClF (from O to O).", "Alone, the slab of Y₃Al₅O₁₂ has rearranged, moving an atom of O by 3.0 Å. Its bare levels are that slab's, and the work is measured against it.", "The joined cell is the search's own, and wasn't started again from the lower bare film, so it may not be the lowest. A lower one would have a higher work, and could have another line-up and dipole.", "The comparison with measurements had each search's own bare slabs and joined cell, so it doesn't test a work that is found this way.", "The comparison with measurements had no search of the whole zone, and took every spin–orbit shift from r²SCAN, so it doesn't test how the edges of Pb₂OClF are found here."]}, "run_times": ["structure search with the learned potential PET-MAD and D3 (320 atoms): 1,402 s on 16 vCPUs (AMD EPYC).", "r²SCAN+rVV10 potentials and edges of a bulk crystal in our DFT code, 2 runs (10 to 80 atoms): 8 to 13 s each on 16 vCPUs (AMD EPYC).", "HSE06 band edges of a bulk crystal in our DFT code (10 atoms): 8 s on 16 vCPUs (AMD EPYC).", "HSE06 band edges of a bulk crystal in our DFT code (80 atoms): 28 s on 60 vCPUs (AMD EPYC).", "r²SCAN+rVV10 relaxation of a slab in our DFT code, 3 runs (120 to 320 atoms): 136 to 1,708 s each on 16 vCPUs (AMD EPYC, Intel Xeon).", "r²SCAN+rVV10 single point of a slab in our DFT code, 3 runs (120 to 320 atoms): 52 to 414 s each on 16 vCPUs (AMD EPYC, Intel Xeon).", "r²SCAN+rVV10 relaxation of the film that starts from the table's slab in our DFT code (200 atoms): 390 s on 16 vCPUs (Intel Xeon).", "r²SCAN+rVV10 single point of the film that starts from the table's slab in our DFT code (200 atoms): 102 s on 16 vCPUs (Intel Xeon).", "HSE06 band edges of Pb₂OClF, at listed points and over the zone, in our DFT code (10 atoms): 17 s on 16 vCPUs (AMD EPYC).", "HSE06 band edges of Pb₂OClF over the zone, without and with spin–orbit coupling, each started from r²SCAN, in our DFT code (10 atoms): 82 s on 16 vCPUs (Intel Xeon).", "HSE06 band edges of Y₃Al₅O₁₂, at listed points and over the zone, in our DFT code (80 atoms): 61 s on 16 vCPUs (AMD EPYC)."]}